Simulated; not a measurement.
{"material": "Fm-3m BaF₂(110) on Pnma BaCl₂(100)", "family": "junctions of semiconductors and insulators", "design": {"substrate": "BaCl2", "film": "BaF2", "fit": 1}, "method": "One abrupt interface between two stoichiometric slabs in vacuum, at 0 K, with the film strained to the substrate. Indices are on the axes of each space group's standard setting. Each crystal was relaxed beforehand in r²SCAN+rVV10 in VASP. The learned potential PET-MAD ranked its faces and endings, and with D3 chose the arrangement, and but for magnetic metals and some other magnets set the film's thinning and inner displacements and each slab's far face, which DFT holds as they are. r²SCAN+rVV10 in our DFT code (PAW, 480 eV, dipole correction) relaxed up to 6 Å on each side of the interface, and the same atoms of each slab alone, for up to three pairs of endings. The values are those of the pair with the highest work of separation less the cost of its two cuts, which is the potential's less what the bare slabs gain in DFT. Band edges are those of the unstrained bulk crystals in HSE06, plus any spin–orbit shift from r²SCAN in VASP, lined up by the atoms' potentials in each slab's middle, and followed to the interface along any field there.", "check_against_measurements": {"summary": "The valence offsets were compared with published measurements on 103 pairs, whatever face was measured, and the conduction offsets on 40, many of them derived from measured gaps. They were 0.91 and 0.93 eV off (root mean square). Half of the valence offsets were within 0.38 eV, but 19 missed by over 1 eV, and the worst by 3.9 eV. Sorted afterwards, those with a face that is said to be made neutral by a partly filled plane, or with a warning of a field, did no better than predicting no change, and those with a gap of over 6 eV were about 1.2 eV off. The work and the dipole are unchecked. About a fifth of the library was added after this comparison: most of its magnets, ordered alloys and semimetals, every crystal of over 24 atoms, and those with Pr, Nd or a noble gas.", "properties": {"valence offset": {"bar": "missed, with a mean error in a change of 0.92 eV, against a bar of 0.35 and 1.76 for predicting no change", "least_change_taken_as_resolved": "0.95 eV"}, "conduction offset": {"bar": "missed, with a mean error in a change of 0.70 eV, against a bar of 0.35 and 1.42 for predicting no change", "least_change_taken_as_resolved": "0.95 eV"}}}, "known_limit": "Our DFT code often warns that a k-mesh, which is shifted off Γ, lacks the crystal's symmetry. For 107 bulk crystals with that warning, the HSE06 gaps were within 0.1 eV of VASP's. Its effect on the slabs is untested.", "warnings": ["Nothing tests how far the two crystals would react in time, or whether this interface could be grown. Other faces, endings or oxygen contents can give very different values."], "caution": "Some of these results are doubtful; see the notes after them.", "substrate": {"formula": "BaCl2", "space_group": "Pnma", "lattice_lengths_A": [7.823, 4.708, 9.422], "face": "(100)", "cells_in_the_ending": 1, "outer_planes_before_relaxing": "Cl, Cl at 0.9 Å, Ba₂ at 1.7 Å, Cl at 2.6 Å", "on_the_relaxed_bare_face": "each element's outermost atom lies at a depth of 0.0 Å for Cl and 1.2 Å for Ba", "hse06_gap_eV": 6.25, "r2scan_rvv10_gap_without_spin_orbit_coupling_eV": 5.46, "spin_orbit_coupling_included": true, "bare_ionisation_energy_eV": 8.26, "bare_electron_affinity_eV": 2.0}, "film": {"formula": "BaF2", "space_group": "Fm-3m", "lattice_lengths_A": [6.155, 6.155, 6.155], "face": "(110)", "cells_in_the_ending": 1, "outer_planes_before_relaxing": "BaF₂, BaF₂ at 2.2 Å", "on_the_relaxed_bare_face": "each element's outermost atom lies at a depth of 0.0 Å for F and 0.1 Å for Ba", "note": "The lattice lengths are the unstrained crystal's, and the bare levels the strained film's.", "hse06_gap_eV": 8.84, "r2scan_rvv10_gap_without_spin_orbit_coupling_eV": 7.31, "spin_orbit_coupling_included": true, "bare_ionisation_energy_eV": 8.36, "bare_electron_affinity_eV": -0.48}, "fit": "5 cells of BaF₂(110) on 3 of BaCl₂(100), with [1-11] along [011], in 133.1 Å² and 225 atoms; the film is strained by +2.7% and −3.2% in the plane and +0.2% along its normal", "values": {"valence_offset_eV": -2.06, "conduction_offset_eV": 0.52, "work_of_separation_J_per_m2": 0.36, "shortest_distance_across_A": 2.5, "interface_dipole_eV": -1.96, "alignment": "straddling (type I), with the lower conduction edge in BaCl₂ and the higher valence edge in BaCl₂"}, "standard_errors": {}, "definitions": {"valence_offset_eV": "The film's valence edge less the substrate's.", "conduction_offset_eV": "The film's conduction edge less the substrate's.", "work_of_separation_J_per_m2": "The energy to part the interface into two relaxed slabs, with the film still strained.", "shortest_distance_across_A": "The shortest distance between an atom of the substrate and one of the film.", "interface_dipole_eV": "How far joining raises the film's levels against the substrate's, from where a common vacuum level puts them."}, "search": ["the learned potential PET-MAD, with D3's dispersion, relaxed 32 placings, and has a work of separation of 0.37 J/m² for this one", "BaCl₂ ends, before relaxing and in one cell of its face, in Cl, Cl at 0.9 Å, Ba₂ at 1.7 Å, Cl at 2.6 Å", "BaF₂ ends, before relaxing and in one cell of its face, in BaF₂, BaF₂ at 2.2 Å"], "other_endings": [], "bonding": "shortest distance across 2.50 Å (F–Ba, the film's atom first); contacts within 1.17 times their covalent radii and 0.7 Å of both atoms' shortest: F–Ba 2.3 per nm² at 2.50–2.60 Å, Ba–Cl 3.8 per nm² at 3.07–3.33 Å", "structure": {"cell_A": [[4.708, 9.422, 0.0], [-9.415, 9.422, 0.0], [0.0, 0.0, 51.84]], "symbols": "Cl Cl Ba Ba Cl Cl Cl Cl Ba Ba Cl Cl Cl Cl Ba Ba Cl Cl Cl Cl Ba Ba Cl Cl Cl Cl Ba Ba Cl Cl Cl Cl Ba Ba Cl Cl Cl Cl Ba Ba Cl Cl Cl Cl Ba Ba Cl Cl Cl Cl Ba Ba Cl Cl Cl Cl Ba Ba Cl Cl Cl Cl Ba Ba Cl Cl Cl Cl Ba Ba Cl Cl Cl Cl Ba Ba Cl Cl Cl Cl Ba Ba Cl Cl Cl Cl Ba Ba Cl Cl Ba F F Ba F F Ba F F Ba F F Ba F F Ba F F Ba F F Ba F F Ba F F Ba F F Ba F F Ba F F Ba F F Ba F F Ba F F Ba F F Ba F F Ba F F Ba F F Ba F F Ba F F Ba F F Ba F F Ba F F Ba F F Ba F F Ba F F Ba F F Ba F F Ba F F Ba F F Ba F F Ba F F Ba F F Ba F F Ba F F Ba F F Ba F F Ba F F Ba F F Ba F F Ba F F Ba F F Ba F F Ba F F", "substrate_atoms": 90, "positions_from_the_learned_potential_A": [[-3.53, 12.43, 6.68], [-8.24, 8.67, 6.93], [-3.53, 15.28, 8.18], [-1.18, 10.64, 7.91], [-1.18, 13.59, 8.98], [-5.88, 7.83, 9.71], [-3.53, 11.0, 10.27], [-3.53, 14.8, 11.22], [-8.24, 8.3, 12.01], [-1.18, 13.01, 12.03], [-1.18, 10.07, 12.85], [-5.88, 6.33, 13.74], [-3.53, 12.52, 14.21], [-8.24, 8.77, 15.1], [-3.53, 15.25, 15.92], [-1.18, 10.54, 15.94], [-1.18, 13.48, 16.76], [-5.88, 7.81, 17.65], [-3.53, 11.04, 18.12], [-3.53, 14.79, 19.01], [-8.24, 8.3, 19.83], [-1.18, 13.01, 19.85], [-1.2, 10.1, 20.72], [-5.9, 6.3, 21.54], [-3.62, 12.56, 22.09], [-8.22, 8.92, 22.87], [-3.52, 15.32, 23.79], [-1.21, 10.38, 23.95], [-1.2, 13.36, 24.68], [-6.05, 7.54, 25.2], [1.18, 3.01, 6.68], [1.18, 8.67, 6.93], [1.18, 5.86, 8.18], [-5.89, 10.64, 7.91], [-5.89, 13.59, 8.98], [3.53, 7.83, 9.71], [-8.24, 11.0, 10.27], [1.18, 5.38, 11.22], [1.18, 8.3, 12.01], [-5.88, 13.01, 12.03], [-5.88, 10.07, 12.85], [-5.88, 15.75, 13.74], [1.18, 3.1, 14.21], [1.18, 8.77, 15.1], [1.18, 5.83, 15.92], [-5.88, 10.54, 15.94], [-5.88, 13.48, 16.76], [3.53, 7.81, 17.65], [-8.24, 11.04, 18.12], [1.18, 5.36, 19.01], [1.18, 8.3, 19.83], [-5.88, 13.01, 19.85], [-5.87, 10.08, 20.63], [-5.87, 15.78, 21.48], [1.2, 3.11, 22.06], [1.17, 8.9, 22.86], [1.23, 5.89, 23.66], [-5.94, 10.71, 23.78], [-5.85, 13.61, 24.88], [3.52, 7.76, 24.96], [1.18, 12.43, 6.68], [-3.53, 8.67, 6.93], [-3.53, 5.86, 8.18], [-1.18, 1.21, 7.91], [-1.18, 4.16, 8.98], [-1.17, 7.83, 9.71], [1.18, 11.0, 10.27], [-3.53, 5.38, 11.22], [-3.53, 8.3, 12.01], [-1.18, 3.59, 12.03], [3.53, 10.07, 12.85], [-1.18, 6.33, 13.74], [1.18, 12.52, 14.21], [-3.53, 8.77, 15.1], [-3.53, 5.83, 15.92], [3.53, 10.54, 15.94], [-1.18, 4.06, 16.76], [-1.18, 7.81, 17.65], [1.18, 11.04, 18.12], [-3.53, 5.36, 19.01], [-3.53, 8.3, 19.83], [-1.18, 3.59, 19.85], [3.53, 10.09, 20.6], [-1.15, 6.33, 21.53], [1.32, 12.57, 22.17], [-3.62, 8.85, 23.04], [-3.53, 5.9, 24.16], [3.52, 10.59, 23.62], [-0.93, 3.92, 24.84], [-1.03, 7.45, 25.19], [2.79, 7.12, 45.05], [0.24, 7.51, 45.15], [-1.25, 10.5, 45.16], [-0.51, 9.0, 43.08], [0.65, 11.39, 42.99], [2.1, 8.5, 42.99], [2.79, 7.12, 40.79], [0.18, 7.62, 40.83], [-1.2, 10.38, 40.83], [-0.5, 9.0, 38.63], [0.66, 11.38, 38.63], [2.09, 8.51, 38.63], [2.79, 7.12, 36.45], [0.19, 7.61, 36.45], [-1.2, 10.4, 36.45], [-0.5, 9.0, 34.27], [0.66, 11.38, 34.27], [2.09, 8.51, 34.27], [2.83, 7.13, 32.13], [0.18, 7.57, 32.09], [-1.19, 10.38, 32.09], [-0.45, 8.9, 29.96], [0.52, 11.32, 29.76], [2.15, 8.51, 29.99], [2.84, 7.06, 27.88], [0.32, 7.48, 28.02], [-1.45, 10.72, 26.47], [-0.03, 12.77, 45.05], [-2.58, 13.17, 45.15], [-4.08, 16.15, 45.16], [-3.33, 14.66, 43.08], [-6.88, 7.62, 42.99], [-0.73, 14.15, 42.99], [-0.04, 12.77, 40.79], [-2.64, 13.27, 40.83], [-4.02, 16.04, 40.83], [-3.33, 14.65, 38.63], [-6.87, 7.61, 38.63], [-0.73, 14.16, 38.63], [-0.03, 12.77, 36.45], [-2.63, 13.26, 36.45], [-4.03, 16.05, 36.45], [-3.33, 14.65, 34.27], [-6.87, 7.61, 34.27], [-0.73, 14.16, 34.27], [-0.03, 12.76, 32.04], [-2.63, 13.25, 32.03], [-4.0, 16.04, 32.09], [-3.32, 14.62, 29.84], [-6.91, 7.57, 29.93], [-0.59, 14.21, 29.78], [-0.06, 12.8, 27.62], [-2.56, 13.05, 27.96], [-4.02, 16.01, 27.76], [-7.57, 9.0, 45.05], [4.01, 9.4, 45.15], [-2.19, 2.96, 45.16], [-1.45, 1.47, 43.08], [-0.29, 3.86, 42.99], [-8.26, 10.38, 42.99], [-7.57, 9.0, 40.79], [3.95, 9.5, 40.83], [-2.14, 2.85, 40.83], [-1.45, 1.46, 38.63], [-0.28, 3.84, 38.63], [-8.26, 10.4, 38.63], [-7.57, 9.0, 36.45], [3.96, 9.49, 36.45], [-2.14, 2.86, 36.45], [-1.45, 1.46, 34.27], [-0.28, 3.84, 34.27], [-8.26, 10.4, 34.27], [-7.57, 9.01, 32.06], [3.99, 9.53, 32.05], [-2.17, 2.82, 32.04], [-1.44, 1.46, 29.78], [-0.32, 3.86, 29.93], [-8.14, 10.43, 29.75], [-7.56, 8.85, 27.67], [4.04, 9.39, 27.8], [-2.25, 2.98, 27.85], [-0.98, 5.23, 45.05], [-3.53, 5.63, 45.15], [-5.02, 8.62, 45.16], [-4.27, 7.12, 43.08], [-3.11, 9.51, 42.99], [-1.67, 6.61, 42.99], [-0.98, 5.23, 40.79], [-3.58, 5.74, 40.83], [-4.96, 8.5, 40.83], [-4.27, 7.12, 38.63], [-3.1, 9.49, 38.63], [-1.67, 6.63, 38.63], [-0.98, 5.23, 36.45], [-3.57, 5.72, 36.45], [-4.97, 8.51, 36.45], [-4.27, 7.12, 34.27], [-3.1, 9.49, 34.27], [-1.67, 6.63, 34.27], [-1.02, 5.21, 32.1], [-3.61, 5.74, 32.08], [-4.94, 8.54, 32.06], [-4.3, 7.19, 29.93], [-2.95, 9.6, 29.79], [-1.78, 6.58, 29.87], [-0.97, 5.25, 27.73], [-3.46, 5.46, 26.73], [-5.06, 8.79, 28.16], [-3.8, 10.89, 45.05], [-6.35, 11.28, 45.15], [1.57, 4.85, 45.16], [-7.1, 12.77, 43.08], [-5.94, 15.16, 42.99], [-4.49, 12.27, 42.99], [-3.8, 10.89, 40.79], [-6.41, 11.39, 40.83], [1.63, 4.73, 40.83], [-7.1, 12.77, 38.63], [-5.93, 15.15, 38.63], [-4.5, 12.28, 38.63], [-3.8, 10.89, 36.45], [-6.4, 11.38, 36.45], [1.62, 4.74, 36.45], [-7.1, 12.77, 34.27], [-5.93, 15.15, 34.27], [-4.5, 12.28, 34.27], [-3.8, 10.9, 32.05], [-6.4, 11.4, 32.07], [1.6, 4.76, 32.1], [-7.17, 12.85, 29.95], [-5.9, 15.12, 29.99], [-4.64, 12.18, 29.76], [-3.82, 10.89, 27.65], [-6.07, 10.68, 26.28], [1.57, 4.77, 27.83]], "relaxed_positions_A": [[-3.53, 12.43, 6.68], [-8.24, 8.67, 6.93], [-3.53, 15.28, 8.18], [-1.18, 10.64, 7.91], [-1.18, 13.59, 8.98], [-5.88, 7.83, 9.71], [-3.53, 11.0, 10.27], [-3.53, 14.8, 11.22], [-8.24, 8.3, 12.01], [-1.18, 13.01, 12.03], [-1.18, 10.07, 12.85], [-5.88, 6.33, 13.74], [-3.53, 12.52, 14.21], [-8.24, 8.77, 15.1], [-3.53, 15.25, 15.92], [-1.18, 10.54, 15.94], [-1.18, 13.48, 16.76], [-5.88, 7.81, 17.65], [-3.53, 11.04, 18.12], [-3.53, 14.79, 19.01], [-8.24, 8.3, 19.83], [-1.18, 13.01, 19.85], [-1.2, 10.09, 20.72], [-5.9, 6.31, 21.56], [-3.62, 12.54, 22.1], [-8.21, 8.91, 22.89], [-3.51, 15.31, 23.79], [-1.2, 10.37, 23.93], [-1.21, 13.35, 24.68], [-6.05, 7.51, 25.22], [1.18, 3.01, 6.68], [1.18, 8.67, 6.93], [1.18, 5.86, 8.18], [-5.89, 10.64, 7.91], [-5.89, 13.59, 8.98], [3.53, 7.83, 9.71], [-8.24, 11.0, 10.27], [1.18, 5.38, 11.22], [1.18, 8.3, 12.01], [-5.88, 13.01, 12.03], [-5.88, 10.07, 12.85], [-5.88, 15.75, 13.74], [1.18, 3.1, 14.21], [1.18, 8.77, 15.1], [1.18, 5.83, 15.92], [-5.88, 10.54, 15.94], [-5.88, 13.48, 16.76], [3.53, 7.81, 17.65], [-8.24, 11.04, 18.12], [1.18, 5.36, 19.01], [1.18, 8.3, 19.83], [-5.88, 13.01, 19.85], [-5.87, 10.08, 20.63], [-5.87, 15.78, 21.5], [1.2, 3.09, 22.07], [1.17, 8.87, 22.87], [1.23, 5.86, 23.68], [-5.93, 10.71, 23.76], [-5.84, 13.6, 24.91], [3.54, 7.74, 24.95], [1.18, 12.43, 6.68], [-3.53, 8.67, 6.93], [-3.53, 5.86, 8.18], [-1.18, 1.21, 7.91], [-1.18, 4.16, 8.98], [-1.17, 7.83, 9.71], [1.18, 11.0, 10.27], [-3.53, 5.38, 11.22], [-3.53, 8.3, 12.01], [-1.18, 3.59, 12.03], [3.53, 10.07, 12.85], [-1.18, 6.33, 13.74], [1.18, 12.52, 14.21], [-3.53, 8.77, 15.1], [-3.53, 5.83, 15.92], [3.53, 10.54, 15.94], [-1.18, 4.06, 16.76], [-1.18, 7.81, 17.65], [1.18, 11.04, 18.12], [-3.53, 5.36, 19.01], [-3.53, 8.3, 19.83], [-1.18, 3.59, 19.85], [3.54, 10.08, 20.6], [-1.15, 6.33, 21.55], [1.3, 12.54, 22.17], [-3.61, 8.84, 23.06], [-3.53, 5.89, 24.15], [3.53, 10.58, 23.58], [-0.96, 3.91, 24.83], [-1.02, 7.44, 25.2], [2.78, 7.13, 45.02], [0.24, 7.52, 45.12], [-1.26, 10.51, 45.13], [-0.51, 9.01, 43.05], [0.65, 11.4, 42.96], [2.09, 8.51, 42.95], [2.78, 7.12, 40.76], [0.18, 7.63, 40.8], [-1.2, 10.39, 40.8], [-0.51, 9.01, 38.59], [0.66, 11.38, 38.59], [2.09, 8.52, 38.59], [2.79, 7.12, 36.42], [0.19, 7.61, 36.42], [-1.21, 10.4, 36.41], [-0.51, 9.01, 34.24], [0.66, 11.38, 34.24], [2.09, 8.52, 34.24], [2.82, 7.13, 32.1], [0.18, 7.58, 32.06], [-1.2, 10.38, 32.07], [-0.45, 8.91, 29.93], [0.52, 11.32, 29.75], [2.15, 8.52, 29.97], [2.84, 7.06, 27.86], [0.33, 7.46, 28.03], [-1.45, 10.69, 26.47], [-0.04, 12.78, 45.02], [-2.59, 13.17, 45.12], [-4.08, 16.16, 45.13], [-3.34, 14.66, 43.05], [-6.89, 7.63, 42.96], [-0.73, 14.16, 42.95], [-0.04, 12.78, 40.76], [-2.65, 13.28, 40.8], [-4.03, 16.04, 40.8], [-3.33, 14.66, 38.59], [-6.87, 7.61, 38.59], [-0.74, 14.17, 38.59], [-0.04, 12.78, 36.42], [-2.64, 13.27, 36.42], [-4.03, 16.06, 36.41], [-3.33, 14.66, 34.24], [-6.87, 7.61, 34.24], [-0.74, 14.17, 34.24], [-0.04, 12.76, 32.01], [-2.63, 13.25, 32.01], [-4.01, 16.05, 32.07], [-3.32, 14.62, 29.82], [-6.92, 7.57, 29.91], [-0.59, 14.21, 29.76], [-0.06, 12.8, 27.6], [-2.56, 13.03, 27.98], [-4.02, 16.01, 27.75], [-7.57, 9.01, 45.02], [4.0, 9.4, 45.12], [-2.2, 2.97, 45.13], [-1.45, 1.47, 43.05], [-0.29, 3.86, 42.96], [-8.26, 10.39, 42.95], [-7.57, 9.01, 40.76], [3.95, 9.51, 40.8], [-2.14, 2.85, 40.8], [-1.45, 1.47, 38.59], [-0.28, 3.85, 38.59], [-8.27, 10.4, 38.59], [-7.57, 9.01, 36.42], [3.95, 9.5, 36.42], [-2.15, 2.86, 36.41], [-1.45, 1.47, 34.24], [-0.28, 3.85, 34.24], [-8.27, 10.4, 34.24], [-7.57, 9.02, 32.03], [3.99, 9.53, 32.04], [-2.18, 2.83, 32.02], [-1.44, 1.47, 29.77], [-0.32, 3.87, 29.91], [-8.14, 10.43, 29.75], [-7.57, 8.85, 27.64], [4.03, 9.4, 27.8], [-2.26, 2.98, 27.86], [-0.98, 5.24, 45.02], [-3.53, 5.63, 45.12], [-5.02, 8.62, 45.13], [-4.28, 7.12, 43.05], [-3.12, 9.52, 42.96], [-1.67, 6.62, 42.95], [-0.98, 5.24, 40.76], [-3.59, 5.74, 40.8], [-4.97, 8.51, 40.8], [-4.28, 7.12, 38.59], [-3.11, 9.5, 38.59], [-1.68, 6.63, 38.59], [-0.98, 5.24, 36.42], [-3.58, 5.73, 36.42], [-4.97, 8.52, 36.41], [-4.28, 7.12, 34.24], [-3.11, 9.5, 34.24], [-1.68, 6.63, 34.24], [-1.02, 5.22, 32.07], [-3.61, 5.74, 32.07], [-4.94, 8.53, 32.03], [-4.3, 7.2, 29.9], [-2.95, 9.61, 29.77], [-1.79, 6.58, 29.85], [-0.98, 5.24, 27.7], [-3.47, 5.46, 26.71], [-5.08, 8.8, 28.16], [-3.81, 10.89, 45.02], [-6.36, 11.29, 45.12], [1.57, 4.85, 45.13], [-7.1, 12.78, 43.05], [-5.94, 15.17, 42.96], [-4.5, 12.27, 42.95], [-3.81, 10.89, 40.76], [-6.41, 11.4, 40.8], [1.62, 4.74, 40.8], [-7.1, 12.78, 38.59], [-5.93, 15.15, 38.59], [-4.5, 12.29, 38.59], [-3.81, 10.89, 36.42], [-6.4, 11.38, 36.42], [1.62, 4.75, 36.41], [-7.1, 12.78, 34.24], [-5.93, 15.15, 34.24], [-4.5, 12.29, 34.24], [-3.8, 10.91, 32.02], [-6.41, 11.41, 32.05], [1.6, 4.75, 32.06], [-7.17, 12.85, 29.91], [-5.9, 15.12, 29.98], [-4.65, 12.18, 29.74], [-3.83, 10.9, 27.62], [-6.09, 10.67, 26.26], [1.57, 4.77, 27.79]], "largest_force_eV_per_A": 0.077}, "notes_on_the_results": {"warnings": ["The joined cell has rearranged, moving an atom of F in BaF₂ by 1.6 Å, and another search could end elsewhere."]}, "run_times": ["structure search with the learned potential PET-MAD and D3 (225 atoms): 339 s on 16 vCPUs (AMD EPYC).", "r²SCAN+rVV10 potentials and edges of a bulk crystal in our DFT code, 2 runs (3 to 12 atoms): 4 to 10 s each on 16 vCPUs (AMD EPYC).", "HSE06 band edges of a bulk crystal in our DFT code, 2 runs (3 to 12 atoms): 6 to 7 s each on 16 vCPUs (AMD EPYC).", "r²SCAN+rVV10 relaxation of a slab in our DFT code, 3 runs (90 to 225 atoms): 31 to 927 s each on 16 vCPUs (AMD EPYC, Intel Xeon).", "r²SCAN+rVV10 single point of a slab in our DFT code, 3 runs (90 to 225 atoms): 23 to 359 s each on 16 vCPUs (AMD EPYC, Intel Xeon)."]}